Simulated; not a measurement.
{"series": "Adsorption of O on monoclinic ZrO₂(-111), beyond DFT", "what_changes": "how the surface is ended", "about": "These values are gathered from the members' own records, and the series may have further members that aren't given here. A pair of members is compared in the methods that have both. The methods disagree on it if two put it in opposite orders, each by more than any stated margin, and it's otherwise too close to tell if one is within that margin. Signs are counted likewise. A percentage is null where the mean size is within the margin. Agreement between methods doesn't show that they're right.", "quantities": [{"quantity": "adsorption energy, in eV", "methods_and_checks": ["Plane-wave PAW DFT, with one adsorbate in a periodic slab's cell. A learned potential proposed the poses, r²SCAN+rVV10 relaxed the best, and the other functionals took its lowest structure, which they relaxed again on metals and left as it was elsewhere, so another form may be lower in them. Each value is for the lowest structure found in which the adsorbate stays whole, counted from the clean slab and the free adsorbate, and is negative for binding. A member that reacted in every start, or in effect in its lowest structure, is missing. Reactions weren't searched for and no barrier was calculated, so a member with no remark on a lower product may be only metastable too. Members can also differ in their cell, as each one's coverage shows, and unlike surfaces in their slab's thickness and in how fully they're ended. The methods beyond DFT are single points on r²SCAN+rVV10's structures. The RPA takes the whole slab and PBEsol's orbitals, and rSE adds renormalised single excitations. A CCSD(T)-corrected value is RPA+rSE's on the slab, or failing that r²SCAN+rVV10's, plus CCSD(T)'s difference from it on a capped cluster."], "members": [{"member": "bare monoclinic ZrO₂(-111)", "note": "0.8 per nm²; O bonded to the surface's Zr at 2.21 Å; in r²SCAN+rVV10 its class is unchecked against measurements; in RPA+rSE its class is unchecked against measurements", "RPA+rSE": -2.67, "RPA": -2.38, "r²SCAN+rVV10": -2.77, "rev-vdW-DF2": -3.03, "RPBE-D3": -2.57, "HSE06-D3": -2.59, "ωB97M-V": -2.64}, {"member": "hydroxylated monoclinic ZrO₂(-111), with 4.5 bridging OH per nm²", "note": "0.8 per nm²; O bonded to the surface's Zr at 2.19 Å, with 1 Zr–O bond of the slab opened, reaching below the outermost atoms; in r²SCAN+rVV10 its class is unchecked against measurements; in RPA+rSE its class is unchecked against measurements", "RPA+rSE": -2.58, "RPA": -2.27, "r²SCAN+rVV10": -2.66, "rev-vdW-DF2": -2.92, "RPBE-D3": -2.41, "HSE06-D3": -2.45, "ωB97M-V": -2.52}], "agreement": {"margin": 0.05, "all methods": {"on_each_member's_sign": {"agree": 2, "disagree": 0}, "on_each_pair's_order": {"agree": 1, "disagree": 0}}, "RPA against RPA+rSE": {"on_each_member's_sign": {"agree": 2, "disagree": 0}, "on_each_pair's_order": {"agree": 1, "disagree": 0}, "mean_difference": 0.3, "mean_absolute_difference_as_percent_of_the_mean_size": 11.4, "mean_absolute_difference_in_changes_between_members_as_percent_of_their_mean_size": 22.2}, "r²SCAN+rVV10 against RPA+rSE": {"on_each_member's_sign": {"agree": 2, "disagree": 0}, "on_each_pair's_order": {"agree": 1, "disagree": 0}, "mean_difference": -0.09, "mean_absolute_difference_as_percent_of_the_mean_size": 3.4, "mean_absolute_difference_in_changes_between_members_as_percent_of_their_mean_size": 22.2}, "rev-vdW-DF2 against RPA+rSE": {"on_each_member's_sign": {"agree": 2, "disagree": 0}, "on_each_pair's_order": {"agree": 1, "disagree": 0}, "mean_difference": -0.35, "mean_absolute_difference_as_percent_of_the_mean_size": 13.3, "mean_absolute_difference_in_changes_between_members_as_percent_of_their_mean_size": 22.2}, "RPBE-D3 against RPA+rSE": {"on_each_member's_sign": {"agree": 2, "disagree": 0}, "on_each_pair's_order": {"agree": 1, "disagree": 0}, "mean_difference": 0.135, "mean_absolute_difference_as_percent_of_the_mean_size": 5.1, "mean_absolute_difference_in_changes_between_members_as_percent_of_their_mean_size": 77.8}, "HSE06-D3 against RPA+rSE": {"on_each_member's_sign": {"agree": 2, "disagree": 0}, "on_each_pair's_order": {"agree": 1, "disagree": 0}, "mean_difference": 0.105, "mean_absolute_difference_as_percent_of_the_mean_size": 4.0, "mean_absolute_difference_in_changes_between_members_as_percent_of_their_mean_size": 55.6}, "ωB97M-V against RPA+rSE": {"on_each_member's_sign": {"agree": 2, "disagree": 0}, "on_each_pair's_order": {"agree": 1, "disagree": 0}, "mean_difference": 0.045, "mean_absolute_difference_as_percent_of_the_mean_size": 1.7, "mean_absolute_difference_in_changes_between_members_as_percent_of_their_mean_size": 33.3}}}]}